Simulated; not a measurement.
{"formula": "BaV2F12", "space_group": "C2", "property": "Bader charges", "method": {"name": "r²SCAN+rVV10, with Bader's analysis of the density", "program": "our DFT code", "known_error": "In our tests on over 100 crystals, our DFT code's and VASP's mean charges of an element differed by 0.01 e in the median, and by about 0.3 e at most, in perchlorates, where our DFT code's match a calculation with all the electrons."}, "notes": ["Sites are numbered by element in the order of the structure's list, and are given only where an element's atoms differ by 0.05 e or more.", "A Bader charge is not an oxidation state: in a salt it's usually smaller, and in an alloy it also counts how the atoms share the space.", "Our own script averages the atoms' charges, and gives any maximum of the density on a bond between two like atoms of a non-metal or metalloid to those atoms.", "The remaining notes are on the crystal's structure and ground state.", "The gap of a halide in r²SCAN+rVV10 is typically 25 to 35% too narrow, by our tests."], "structure": {"cell": {"a": 4.798, "b": 9.317, "c": 9.569, "beta": 100.89}, "sites": [["Ba", "2a", 0, 0, 0], ["V", "4c", 0.0091, 0.3045, 0.7324], ["F", "4c", 0.0845, 0.4492, 0.1508], ["F", "4c", 0.1315, 0.1642, 0.6443], ["F", "4c", 0.1946, 0.9138, 0.281], ["F", "4c", 0.2116, 0.3752, 0.4126], ["F", "4c", 0.2343, 0.2402, 0.9044], ["F", "4c", 0.2412, 0.6986, 0.787]], "relaxed_in": "r²SCAN+rVV10", "starting_structure": "a guess, made by putting other elements into another crystal's structure, and relaxing or resizing it with learned potentials"}, "values": {"mean_charges_e": {"Ba": 1.79, "V": 2.62, "F": -0.59}, "charges_of_unlike_sites_e": {"F1": -0.68, "F2": -0.49, "F3": -0.58, "F4": -0.48, "F5": -0.69, "F6": -0.59}, "mean_basin_volumes_Å3": {"Ba": 22.6, "V": 5.7, "F": 13.9}}, "ground_state": {"method": "r²SCAN+rVV10", "program": "our DFT code", "energy_above_hull_meV_per_atom": 0, "magnetic_order": "none"}, "notes_on_the_results": {"notes": ["The basins leave out 4% of the cell, where the density is under 0.001 electrons per bohr³.", "The remaining notes are on the crystal's structure and ground state.", "The crystal's relaxation began in space group P1 with 15 atoms in the primitive cell, and ended within 0.03 Å of the higher symmetry of space group C2."]}, "run_times": {"this_property": ["Our DFT code, r²SCAN+rVV10 single point with Bader charges (15 atoms, 210 k-points): 26 s on 16 vCPUs (AMD EPYC)."]}}